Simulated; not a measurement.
{"what": "One F atom of 5 eV hits bare Mo(110), along the normal, as an ion from a plasma would", "aimed_at": "point 1 of an evenly scattered sequence", "series": "Other records change one of the energy, the projectile, the angle, the aim and the surface.", "method": "Born–Oppenheimer dynamics on r²SCAN forces from plane-wave PAW DFT in VASP, at a cutoff of 400 eV, with the PAW files Mo_sv_GW and F_GW_new, the Γ point, Gaussian smearing of 0.2 eV and no dipole correction. Our script moved the atoms by velocity Verlet, with a varying time step. The slab was relaxed in r²SCAN, to forces of 0.03 eV/Å, and starts at rest, with no thermal or zero-point motion. The F arrives as a neutral atom with 5 eV far from the surface, and stands for an ion that has been neutralised on its way in. It starts 1.0 Å beyond a bond's length, without spin, which the metal would soon quench, and at the speed that gives the total energy of the spin-polarised atom far away. The atoms at the slab's back are on weak springs, with friction and a mass of at least 16 daltons, so that they take up the shock as a deep solid would. Atoms over 5.4 Å to the side of the first contact have a weaker friction, which takes up what would have spread sideways, unless the projectile has touched them or they're off their sites. Spin-polarised states are tried as atoms come loose, but only for H and for those with two or more unpaired electrons when free, and not always for fast ones, which can be taken out from 1 Å beyond a bond's length. If a trial's state is lower, and the atom or group that gains the moment is loose, that gets the difference back as motion, having been pulled back by too high a state. Otherwise the difference is lost. Whatever comes clear of the slab is taken out of the cell, and its energy is corrected for the rest of its way by calculating it and the slab apart. The run ends 60 fs after the last atom had 1 eV or was on its way out, or at a limit of time or steps. It goes on for up to 510 fs after the hardest collision while a halogen, or a projectile heavier than He, is driven in and most of the energy is potential, since it may then rebound. If a bond has changed, an atom other than H is over 2 Å from its place, or the slab has gained or lost an atom, it's then relaxed with its back held, which is a sudden quench.", "surface": "The slab was cut from the bulk crystal, with 5 atomic layers. The lowest 2 are held at the bulk's places. For this impact it was repeated sideways, to 2.17 times the area. The cell is Mo₁₃₀, over 182 Å², and 8.8 Å thick. Here only 26 atoms count as its back, and the rest are free.", "known_errors": "This is one trajectory, and no yield or mean. The first collision changes smoothly with the aim and the energy, but what leaves and what damage stays can change wholly with a shift of a few tenths of an Å, as a real surface's vibrations would bring. The surface is undamaged, where one under a plasma is soon disordered. The electrons stay in their ground state, so an ion's neutralisation energy and any heating of the electrons are left out. The usual cells' sizes and frictions were tested with the learned potential NEP89 and a ZBL repulsion, on 780 impacts of Ar at 25 to 75 eV on 13 surfaces, against cells of about 800 to 1,500 atoms, which for the amorphous ones were wider but no deeper. The projectile's fate was the same in 97%, and the energy that it kept differed by a mean 0.4% of the impact's. Where either cell lost an atom off its top, both lost as many in about 70%. The counts of broken bonds differed by 28% of their mean. This sort of impact hasn't been checked against measurements.", "depths": "Depths count down from the host's top, which is the highest atom of its own elements in the slab at rest, outside any loose molecule, and are negative above that. Bonds are judged by distance.", "first_atoms_near_the_line_of_flight_in_r²SCAN": [{"atom": "Mo", "depth_Å": 0.0, "off_the_line_by_Å": 0.87, "bonded_to": "10 Mo", "its_shortest_bond_Å": 2.64, "Bader_charge_e": -0.06}, {"atom": "Mo", "depth_Å": 2.12, "off_the_line_by_Å": 0.84, "bonded_to": "14 Mo", "its_shortest_bond_Å": 2.64, "Bader_charge_e": 0.06}, {"atom": "Mo", "depth_Å": 4.37, "off_the_line_by_Å": 0.87, "bonded_to": "14 Mo", "its_shortest_bond_Å": 2.72, "Bader_charge_e": 0.02}, {"atom": "Mo", "depth_Å": 6.62, "off_the_line_by_Å": 0.84, "bonded_to": "14 Mo", "its_shortest_bond_Å": 2.64, "Bader_charge_e": 0.05}], "outcome_in_r²SCAN": "The F stays, and once relaxed lies 1.7 Å above the host's top, bonded to 2 Mo (2.14 to 2.17 Å). Nothing leaves within 623 fs. Once relaxed, the slab's remaining atoms are within 0.1 Å of their places, and no bond between them is broken or new.", "the_trajectory_in_r²SCAN": {"fs": 623, "steps": 358, "the_projectile's_greatest_depth_Å": -0.99, "its_closest_approaches_Å": {"Mo": 1.46}, "greatest_kinetic_energy_of_one_of_the_slab's_atoms_eV": {"Mo": {"in_the_trajectory": 2.61, "from_a_head-on_collision_of_two_free_atoms": 2.76}}, "where_the_energy_is_at_the_end_eV": {"the_motion_of_all_that_left": 0.0, "the_motion_of_all_that_stayed": 2.83, "potential_energy": -2.44, "taken_up_by_friction": 4.56, "lost_by_the_total's_error": 0.05}, "some_steps": {"columns": ["fs", "the projectile's depth, Å", "its kinetic energy, eV", "its nearest atom, Å", "the slab's kinetic energy, eV", "the potential energy, eV"], "rows": [[1.0, -2.91, 7.46, "Mo 3.04", 0.0, -2.47], [8.0, -2.28, 8.85, "Mo 2.43", 0.01, -3.86], [14.5, -1.64, 9.25, "Mo 1.84", 0.03, -4.34], [21.0, -1.14, 2.86, "Mo 1.46", 0.47, 1.71], [23.7, -1.07, 3.48, "Mo 1.53", 1.53, -0.04], [32.1, -1.17, 6.69, "Mo 1.94", 2.7, -4.44], [39.8, -1.38, 6.75, "Mo 1.99", 2.4, -4.2], [47.3, -1.65, 6.84, "Mo 2.14", 1.81, -3.7], [137.6, -1.36, 4.47, "Mo 1.71", 2.06, -1.68], [261.5, -2.5, 3.74, "Mo 2.80", 1.9, -1.44], [396.2, -1.96, 1.99, "Mo 2.02", 2.63, -1.81], [596.7, -1.79, 0.61, "Mo 2.27", 2.23, -2.24]]}}, "the_hardest_collision": {"about": "The step with the greatest force on the projectile, before anything had left. Its potential energy counts from the slab at rest and the projectile far away, and is a single point in each method on r²SCAN's structures. ", "fs": 21.0, "depth_Å": -1.14, "nearest_atom": "Mo", "distance_Å": 1.46, "r²SCAN_force_eV_per_Å": 34.2, "the_projectile's_kinetic_energy_eV": 2.86, "potential_energy_eV": {"r²SCAN": 1.7, "r²SCAN+rVV10": 1.6, "PBEsol": 1.14, "RPBE": 2.32}, "the_methods'_spread": "1.18 eV, which is 24% of the impact's energy"}, "afterwards": {"about": "The slab was relaxed in r²SCAN to forces of 0.05 eV/Å, which can leave a few tenths of an eV of strain. The lasting energy is that of this slab over the untouched slab's and the free projectile's. The other methods' are single points on r²SCAN's structures. One k-point couples the damage to its periodic images, so each method's value includes +0.12 eV, by which a shifted 2×2 mesh changes r²SCAN's on the same structures.", "lasting_energy_eV (negative is downhill)": {"r²SCAN": -4.95, "r²SCAN+rVV10": -5.04, "PBEsol": -5.27, "RPBE": -4.48}, "methods_on_its_sign": "they agree", "the_projectile's_place": "2.16 6.92 1.68"}, "starting_structure": {"about": "36 atoms at and beneath the first contact, relaxed in r²SCAN. All places are in Cartesian Å, with x and y from the aim, and z from the host's top. The line of flight crosses x = y = 0 at z = 2.00.", "cell": [[8.532, -10.725, 0.0], [13.745, 4.022, 0.0], [0.0, 0.0, 22.8]], "atoms": ["Mo -0.59 -0.64 0.00", "Mo -0.11 2.04 0.00", "Mo 2.26 0.70 0.00", "Mo 1.78 -1.98 0.00", "Mo -2.95 0.70 0.00", "Mo -1.06 -3.32 0.00", "Mo -3.43 -1.98 0.00", "Mo -2.48 3.38 0.00", "Mo 2.73 3.38 0.00", "Mo 4.63 -0.64 0.00", "Mo 0.36 4.72 0.00", "Mo 1.31 -4.66 0.00", "Mo 4.15 -3.32 0.00", "Mo 5.10 2.04 0.00", "Mo -5.33 2.04 0.00", "Mo -5.80 -0.64 0.00", "Mo 0.84 0.03 -2.12", "Mo -1.53 1.37 -2.12", "Mo -2.01 -1.31 -2.12", "Mo 0.36 -2.65 -2.12", "Mo 1.31 2.71 -2.12", "Mo 3.21 -1.31 -2.12", "Mo 3.68 1.37 -2.12", "Mo -1.06 4.05 -2.12", "Mo -4.38 0.03 -2.12", "Mo -2.48 -3.99 -2.12", "Mo -3.90 2.71 -2.12", "Mo 2.73 -3.99 -2.12", "Mo -0.11 -5.33 -2.12", "Mo -0.59 -0.64 -4.37", "Mo -0.11 2.04 -4.37", "Mo 2.26 0.70 -4.37", "Mo 1.78 -1.98 -4.37", "Mo -2.96 0.70 -4.37", "Mo -1.06 -3.32 -4.37", "Mo -3.43 -1.98 -4.37"]}, "run_times": ["r²SCAN relaxation in VASP, 2 runs (130 atoms): 4,029 to 4,378 s each on 32 vCPUs (AMD EPYC).", "single points of a free atom or molecule in VASP, in several spin states (r²SCAN) (1 atoms): 80 s on 16 vCPUs (AMD EPYC).", "a leg of a r²SCAN trajectory in VASP, 8 runs (131 atoms): 6,484 to 12,336 s each on 32 vCPUs (AMD EPYC, Intel Xeon).", "single points in VASP (r²SCAN, r²SCAN+rVV10, PBEsol, RPBE), 3 runs (130 to 131 atoms): 1,686 to 2,795 s each on 32 vCPUs (AMD EPYC).", "single points of a free atom or molecule in VASP, in several spin states (r²SCAN, r²SCAN+rVV10, PBEsol, RPBE) (1 atoms): 267 s on 16 vCPUs (AMD EPYC).", "r²SCAN relaxation in VASP, after an impact (131 atoms): 3,476 s on 32 vCPUs (AMD EPYC).", "single point in VASP (r²SCAN), 2 runs (130 to 131 atoms): 3,677 to 3,817 s each on 32 vCPUs (Intel Xeon).", "r²SCAN single point in VASP, with Bader's charges by critic2 (130 atoms): 1,314 s on 32 vCPUs (AMD EPYC)."]}